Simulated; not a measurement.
{"formula": "Cs3OAt", "space_group": "P6_3/mmc", "property": "orbital make-up of the electronic states", "method": {"name": "r²SCAN+rVV10, with Löwdin's projections of the states", "program": "our DFT code", "known_error": "In our tests on 61 crystals, our DFT code and VASP agreed within 0.05 eV on a centre and 1 point on a share nine times in ten, but another choice of orbitals often changes a share by 10 to 60% of itself, and typically moves a centre by 0.1 eV, or by 0.3 for an early metal's d and 0.7 for a metal's p."}, "notes": ["Our DFT code projects the states on free atoms' orbitals, made orthogonal by Löwdin's method, and our own script averages over energy, so counts and shares are approximate.", "A shell's centre is the mean energy of the middle 80% of its filled states, over all its element's atoms, and its marks are the means around their 10% and 90% points. Its count includes its share of the bonds, so a formally empty shell has one too.", "What a shell has below the lowest energy that is counted, as in the 2s bands of N, O and F, is left out, so its count can be short.", "Energies are from the valence-band top, and states are counted down to −12 eV, or −17 for Cs 5p. A shell may have gaps between its marks, so its centre is a mean and needn't be a level. Weight in a distant band can pull a mark far out, and the centre too.", "The shares of the highest filled and the lowest empty state are means over any states that are degenerate with them. Those within 0.3 eV can differ, since a flatter band nearby can outweigh that state.", "The empty d shell of Cs isn't projected on, so the other atoms' shares take in part of that weight.", "These states are calculated without spin–orbit coupling, which would split At 6p and Cs 5p.", "The remaining notes are on the crystal's structure and ground state.", "Rough estimates, from structures that learned potentials relaxed, put some other structures of this formula higher, and DFT didn't calculate them.", "Nearly all the compounds of At from which the hull is built are copies of like elements' compounds, so a missing competing phase is likelier than usual.", "Spin–orbit coupling, left out unless a result names it, is strong in At. In our r²SCAN tests it raised four astatides' formation energies by 0.2 eV per At atom, lowered KAtF₄'s by as much, and narrowed the astatides' gaps by up to 0.9 eV.", "The gap in r²SCAN+rVV10 is typically 20 to 30% too narrow, by our tests."], "caution": "Some of these results are doubtful; see the notes after them.", "values": {"filled_shells": {"Cs 5p": {"electrons_per_atom": 5.9, "centre_eV": -8.54, "lower_mark_eV": -9.1, "upper_mark_eV": -8.1}, "O 2p": {"electrons_per_atom": 5.4, "centre_eV": -0.17, "lower_mark_eV": -0.8, "upper_mark_eV": -0.1}, "At 6p": {"electrons_per_atom": 5.7, "centre_eV": -2.65, "lower_mark_eV": -2.8, "upper_mark_eV": -2.5}}, "shares_within_0.3_eV_of_the_valence_band_top_percent": {"O 2p": 87, "At 6p": 1, "the rest": 12}, "shares_within_0.3_eV_of_the_conduction_band_bottom_percent": {"At 6p": 1, "O 2p": 1, "the rest": 98}, "shares_of_the_highest_filled_state_percent": {"O 2p": 92, "At 6p": 1, "the rest": 7}, "shares_of_the_lowest_empty_state_percent": {"the rest": 100}}, "structure": {"cell": {"a": 8.099, "c": 7.098}, "sites": [["Cs", "6h", 0.8449, 0.6898, 0.25], ["O", "2a", 0, 0, 0], ["At", "2c", "1/3", "2/3", 0.25]], "relaxed_in": "r²SCAN+rVV10", "starting_structure": "a guess, made by putting other elements into another crystal's structure, with its cell estimated from like compounds, by learned potentials and a fit to DFT's volumes"}, "ground_state": {"method": "r²SCAN+rVV10", "program": "our DFT code", "energy_above_hull_meV_per_atom": 0, "magnetic_order": "none"}, "notes_on_the_results": {"notes": ["The highest energy at which Cs 5p holds most of the states is −7.91 eV, and the next band begins 4.95 eV above that.", "The rest of the states lies in shells that aren't named, such as most elements' outer s, or in no orbital, as between the atoms. At the conduction-band bottom it is so large that the named shells are a poor description. Most metals' empty p shells aren't projected on, so their neighbours' counts and shares take in part of that weight."]}, "run_times": {"this_property": ["Our DFT code, r²SCAN+rVV10 single point with density of states (10 atoms, 4×4×4 k-mesh, 8×8×8 k-mesh for the density of states): 26 s on 16 vCPUs (Intel Xeon)."]}}